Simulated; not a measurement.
{"series": "Pairs of Y on a site of Hf with a defect on a site of Si in zircon-type HfSiO4, at the charge 0", "what_changes": "the partner", "about": "These values are gathered from the members' own records, and the series may have further members that aren't given here. A pair of members is compared in the methods that have both. The methods disagree on it if two put it in opposite orders, each by more than any stated margin, and it's otherwise too close to tell if one is within that margin. Signs are counted likewise. A percentage is null where the mean size is within the margin. Agreement between methods doesn't show that they're right.", "quantities": [{"quantity": "the relaxation volume, in Å³", "methods_and_checks": ["Plane-wave PAW DFT, from supercells' stresses, with each method on its own lattice. Against measurements, and as a share of their mean size, HSE06 missed the volumes of 12 dopants in Si, Ge, GaAs and diamond by 20% on average, the pressure shifts of 16 levels in Si, Ge, GaAs and InP by 19%, and the traceless dipoles of 6 defects in Si and diamond by 26%, with every clear sign right. Most of those levels' shifts are largely the band's own. No other host was checked, and so no oxide or nitride."], "members": [{"member": "B on a site of Si", "HSE06": 5.7, "DD-r²SCAN": 5.3, "r²SCAN": 5.4}, {"member": "P on a site of Si", "HSE06": 6.7, "DD-r²SCAN": 6.6, "r²SCAN": 6.8, "HSEsol": 6.3}], "agreement": {"margin": 0.7, "all methods": {"on_each_member's_sign": {"agree": 2, "disagree": 0}, "on_each_pair's_order": {"agree": 1, "disagree": 0}}, "DD-r²SCAN against HSE06": {"on_each_member's_sign": {"agree": 2, "disagree": 0}, "on_each_pair's_order": {"agree": 1, "disagree": 0}, "mean_difference": -0.25, "mean_absolute_difference_as_percent_of_the_mean_size": 4.0, "mean_absolute_difference_in_changes_between_members_as_percent_of_their_mean_size": 30.0}, "r²SCAN against HSE06": {"on_each_member's_sign": {"agree": 2, "disagree": 0}, "on_each_pair's_order": {"agree": 1, "disagree": 0}, "mean_difference": -0.1, "mean_absolute_difference_as_percent_of_the_mean_size": 3.2, "mean_absolute_difference_in_changes_between_members_as_percent_of_their_mean_size": 40.0}}}]}